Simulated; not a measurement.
{"formula": "InSiTe", "space_group": "R-3m", "property": "Seebeck coefficient against doping and temperature", "of": {"carriers": "holes"}, "method": {"name": "Boltzmann equation at a constant relaxation time, on HSE06's bands with spin–orbit coupling, as our own script fitted them to its levels and r²SCAN's", "program": "The DFT code and BoltzTraP2 26.3.1", "known_error": "In our tests on 16 doped crystals with gaps under 1 eV in r²SCAN, it missed 66 measured coefficients by 20 μV/K in the median, and nine in ten by under 70."}, "notes": ["BoltzTraP2 interpolated the bands from 306 k-points that symmetry leaves distinct, and misses further points near the edges by about 1 meV.", "Each mass is that of one parabolic band with as many holes and the same conductivity or Seebeck coefficient. Those are of the holes alone, and count the undoped crystal's own among them.", "The values without an axis are for grains of all orientations side by side.", "While one sign of carrier conducts, the coefficient depends on how the relaxation time changes with energy, and not on its length. The second set of values has scattering in proportion to the density of states, which in doped crystals missed measurements by more, nearly always falling short, and sometimes had the wrong sign.", "The highest power factor is sought among the dopings of 10¹⁷ to 10²¹ per cm³ that give the coefficient the carriers' own sign, and leave the Fermi level within 0.5 eV of the gap.", "Doping only moves the Fermi level in the static crystal's bands, which is crude at 10²¹ per cm³. Phonon drag and polarons are left out, and whether the crystal can be so doped or so heated isn't calculated.", "The remaining notes are on the crystal's structure and ground state.", "Without spin–orbit coupling, a narrow gap in r²SCAN+rVV10 of a compound of Sb, Te, Hg or Tl can be too wide as well as too narrow.", "With spin–orbit coupling a gap in r²SCAN+rVV10 is usually too narrow, so it needn't be nearer the real one than the gap without."], "caution": "Some of these results are doubtful; see the notes after them.", "structure": {"cell": {"a": 4.104, "c": 36.788}, "sites": [["In", "6c", 0, 0, 0.2463], ["Si", "6c", 0, 0, 0.1761], ["Te", "6c", 0, 0, 0.3799]], "relaxed_in": "r²SCAN+rVV10", "starting_structure": "a guess, made by putting other elements into a structure that a learned potential had relaxed, and scaling its cell"}, "values": {"net_doping_per_cm3": [1e+18, 1e+19, 1e+20, 1e+21], "seebeck_coefficient_microvolt_per_K": {"300 K": [372, 187, 60, null], "600 K": [470, 276, 112, null], "900 K": [400, 333, 159, null]}, "seebeck_coefficient_with_scattering_by_density_of_states_microvolt_per_K": {"300 K": [310, 133, 29, null], "600 K": [406, 215, 61, null], "900 K": [348, 266, 93, null]}, "seebeck_coefficient_by_axis_microvolt_per_K": {"a": {"300 K": [378, 195, 71, null], "600 K": [489, 298, 139, null], "900 K": [188, 367, 200, null]}, "c": {"300 K": [370, 185, 56, null], "600 K": [464, 270, 102, null], "900 K": [507, 321, 140, null]}}, "conductivity_over_relaxation_time_1e18_per_ohm_m_s": {"300 K": [0.1, 0.99, 7.9, null], "600 K": [0.089, 0.87, 7.3, null], "900 K": [0.092, 0.76, 6.7, null]}, "conductivity_over_relaxation_time_by_axis_1e18_per_ohm_m_s": {"a": {"300 K": [0.033, 0.32, 3.0, null], "600 K": [0.031, 0.31, 3.0, null], "900 K": [0.046, 0.31, 3.1, null]}, "c": {"300 K": [0.25, 2.3, 18, null], "600 K": [0.2, 2.0, 16, null], "900 K": [0.18, 1.7, 14, null]}}, "undoped_seebeck_coefficient_microvolt_per_K": {"600 K": -205, "900 K": -148}, "undoped_seebeck_coefficient_with_scattering_by_density_of_states_microvolt_per_K": {"600 K": -260, "900 K": -103}, "undoped_seebeck_coefficient_by_axis_microvolt_per_K": {"a": {"600 K": -652, "900 K": -477}, "c": {"600 K": 818, "900 K": 576}}, "undoped_conductivity_over_relaxation_time_1e18_per_ohm_m_s": {"600 K": 0.0022, "900 K": 0.054}, "undoped_conductivity_over_relaxation_time_by_axis_1e18_per_ohm_m_s": {"a": {"600 K": 0.0023, "900 K": 0.056}, "c": {"600 K": 0.002, "900 K": 0.051}}, "undoped_carriers_of_each_sign_per_cm3": {"600 K": 9700000000000000.0, "900 K": 2.9e+17}, "fermi_level_below_the_valence_band_top_eV": {"300 K": [-0.05, 0.02, 0.17, null], "600 K": [-0.16, -0.03, 0.15, null], "900 K": [-0.28, -0.11, 0.12, null]}, "conductivity_mass_in_electron_masses": {"300 K": [0.27, 0.28, 0.36, null], "600 K": [0.32, 0.33, 0.38, null], "900 K": [0.36, 0.37, 0.42, null]}, "seebeck_mass_in_electron_masses": {"300 K": [0.39, 0.4, 0.44, null], "600 K": [0.42, 0.42, 0.45, null], "900 K": [0.45, 0.45, 0.48, null]}, "highest_power_factor_over_relaxation_time_1e10_W_per_m_K2_s": {"300 K": 3.7, "600 K": 9.6, "900 K": 17}, "doping_at_that_power_factor_per_cm3": {"300 K": 2e+19, "600 K": 6e+19, "900 K": 2e+20}, "seebeck_coefficient_at_that_power_factor_microvolt_per_K": {"300 K": 138, "600 K": 145, "900 K": 131}, "gap_of_these_bands_eV": 0.78}, "ground_state": {"method": "r²SCAN+rVV10", "program": "dft", "energy_above_hull_meV_per_atom": 100, "magnetic_order": "none"}, "notes_on_the_results": {"notes": ["The bands are r²SCAN's, corrected by a fit to HSE06's own levels at 39 k-points. Near the edges the fit misses a point that is left out of it by about 1 meV, on average.", "The bands have a gap of 0.78 eV, against a gap of 0.50 eV in r²SCAN with spin–orbit coupling.", "Within 0.3 eV of their top, the valence bands have maxima at the zone-boundary point k = (0, 0, 1.5) (one valley). Here k is in the reciprocal axes of the conventional cell. Valleys with a barrier of under 15 meV between them count as one.", "The undoped crystal's own electrons and holes change the coefficient by 10 μV/K or more up to 10¹⁸ per cm³ at 900 K, and the second set's often at heavier doping and lower temperature too. Those values hang on the gap, and on giving electrons and holes the same relaxation time.", "The undoped values hang on the gap, and the coefficient above all on the assumption that electrons and holes have the same relaxation time. At 600 K they hold only for a perfect crystal, since a real one's defects can outnumber so few carriers. At 300 K the gap is too wide for the sums to give them.", "A null Seebeck coefficient at one doping is where the Fermi level would lie over 0.5 eV beyond the gap, which wasn't calculated.", "The remaining notes are on the crystal's structure and ground state.", "The crystal's relaxation moved far from the starting structure."]}, "run_times": {"this_property": ["r²SCAN single point, 2 runs (6 atoms): 5 s (256 k-points) and 7 s (64 k-points) on 4 vCPUs (AMD EPYC).", "r²SCAN single point with band energies, 2 runs (6 atoms, 128 k-points): 5 s (bands at 3 k-points) and 8 s (bands at 89 k-points) on 4 vCPUs (AMD EPYC).", "r²SCAN+SOC single point with band energies, 4 runs (6 atoms, 98 k-points): from 10 s (bands at 30 k-points) to 23 s (bands at 114 k-points) on 16 vCPUs (AMD EPYC), summing to 65 s.", "r²SCAN+SOC single point with band energies (6 atoms, 98 k-points, bands at 8 k-points): 12 s on 4 vCPUs (AMD EPYC).", "Gaussian-process model of a hybrid's correction to the bands, 3 runs: 2 s each on 4 vCPUs (AMD EPYC), summing to 6 s.", "HSE06+SOC single point with band energies, 2 runs (6 atoms, 49 k-points, light settings): 80 s (bands at 13 k-points) and 92 s (bands at 18 k-points) on 16 vCPUs (AMD EPYC).", "BoltzTraP2, band interpolation and Boltzmann transport (6 atoms, 7 bands, 306 irreducible k-points): 13 s on 4 vCPUs (AMD EPYC).", "BoltzTraP2, band interpolation and search for valleys (6 atoms, 7 bands, 306 irreducible k-points): 13 s on 4 vCPUs (AMD EPYC).", "Together these used 68 vCPU-minutes."]}}